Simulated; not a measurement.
{"property": "nucleation of a metal on a surface: a small cluster", "metal": "Nb", "atoms": 2, "substrate": "W(110), with half a layer of O in threefold hollows (2×1)", "series": ["Nb clusters on W(110), with half a layer of O in threefold hollows (2×1), by the number of atoms", "Clusters of 2 atoms on W(110), with half a layer of O in threefold hollows (2×1), by the metal", "Clusters of 2 Nb atoms, by the substrate"], "slab": "The slab was cut from the bulk crystal, with 4 atomic layers. The lowest 2 are held at the bulk's places. Its cell has 72 atoms.", "method": "Plane-wave PAW DFT, with a dipole correction, a 3×3 k-mesh and 0.15 eV of Gaussian smearing, from which the energies are extrapolated to none. r²SCAN+rVV10 (cutoff 570 eV) chose the structures. RPBE (510 eV) and PBEsol (510 eV) relaxed those again wherever they give a value, with no wider search. All are on r²SCAN+rVV10's lattice. In the DFT code each final energy had a search for lower electronic states with collinear spins, which doesn't try every magnetic order. There is no spin–orbit, zero-point or thermal term, and no vibrations were calculated. The free atom is in each method's lowest state, which needn't be the real atom's.", "search": "The learned potentials PET-MAD-S v1.6.0 and PET-OMat-S v1.0.0 (with D3) and a third one relaxed 486 random, grown and altered starts, some of them as deep as the lone adatom, and any that split or came within 4.3 Å of its periodic image was dropped. r²SCAN+rVV10 at 450 eV on a 2×2 k-mesh shifted off Γ began to relax 12 of their low structures, and went on with 4, of which 2 had the full settings. A potential also chose some of the relaxations' steps, but every structure here ends on DFT's own forces (at most 0.06 eV/Å, or 0.08 in the other relaxed methods). RPBE's values for the lowest cluster of 2 are from another structure, which another search had chosen, and which is 0.15 eV lower in that method. The lone adatom was relaxed from a structure that another search had found.", "definitions": "On the learned potentials most of this metal's clusters break bonds of this surface, so flat and heaped ones aren't compared. The energies are of the lowest structure that was met by relaxing clusters onto the surface, and include any reaction, so the binding against free atoms is only a lower bound. A positive binding is a gain.", "known_errors": "This method missed our own marks against measurements. In r²SCAN+rVV10, dimers' binding on metals had a median error of 47% (0.09 eV; always guessing the measured median gives 34%), too strong in 6 of 14, with the right sign in 10 of 11 changes over 0.1 eV. Lone atoms' binding, nearly all on metals, had a median error of 26% (0.53 eV; always guessing the measured median gives 15%), too strong in 21 of 26, with the right sign in 48 of 62 changes over 0.1 eV. Whether the flat cluster of six is the lower gave the observed wetting in 50 of 59 pairs, and wrongly said 'wets' in 9 and 'does not wet' in 0, while guessing that metals alone are wetted gets 50. No nitride, silica or passivated face was among these. A search of twice the effort from another seed, on 5 random pairs of this sort, ended over 0.1 eV lower for 3 of 10 structures and as much higher for 1 (by at most 0.6 eV, or 4% of that one's binding against free atoms).", "doubts": ["Some of these results are doubtful; see the notes after them."], "energies_eV": {"binding per atom, against lone adatoms": {"r²SCAN+rVV10": 0.89, "RPBE": 0.97, "PBEsol": 0.87}, "energy per atom over the bulk metal": {"r²SCAN+rVV10": 0.09, "RPBE": -0.13, "PBEsol": 0.2}, "binding per atom, against free atoms": {"r²SCAN+rVV10": 6.67, "RPBE": 6.51, "PBEsol": 7.5}}, "agreement_on_the_sign": {"binding per atom, against lone adatoms": "all 3 methods agree"}, "structures_in_r²SCAN+rVV10": {"surface_cell_ang": [[10.95, 0.0], [-3.65, 10.32]], "lowest": {"shape": "a line", "distances_between_neighbours_ang": [2.91], "each_atom's_nearest_in_the_slab_ang": ["O 1.86, O 1.93", "O 1.91, O 2.10"], "heights_over_the_clean_slab's_highest_atom_but_H_ang": [1.03, 0.86], "slab_bonds_parted": {"O–W": 5}, "largest_move_of_a_slab_atom_but_H_ang": 2.33, "bader_charge_e": 2.7, "atoms'_Hirshfeld_moments_muB": [0.0, 0.0], "moment_of_the_cell_muB": 0.0, "work_function_eV": 4.77, "binding_within_the_cluster_lifted_off_and_frozen_eV": 1.62, "binding_of_that_frozen_cluster_to_the_slab_eV": 11.72, "distance_to_its_periodic_image_ang": 8.0, "atoms_from_its_middle_ang": ["Nb 0.50 -1.36 0.08", "Nb -0.50 1.36 -0.08"], "nearest_slab_atoms_ang": ["O 2.11 -2.29 0.11", "O -0.16 0.04 1.24", "O -0.84 3.30 -0.81", "W -1.40 -0.04 -2.13", "W 0.53 2.56 -2.23", "W 1.35 -0.01 -2.11", "W -0.55 -2.61 -2.17", "W 2.28 -2.64 -1.83", "W -2.32 2.55 -2.15"]}}, "lone_adatom": {"binding_against_the_free_atom_eV": {"r²SCAN+rVV10": 5.78, "RPBE": 5.54, "PBEsol": 6.63}, "in_r²SCAN+rVV10": {"each_atom's_nearest_in_the_slab_ang": ["O 1.84"], "heights_over_the_clean_slab's_highest_atom_but_H_ang": [0.84], "slab_bonds_parted": {"O–W": 2}, "largest_move_of_a_slab_atom_but_H_ang": 1.63, "bader_charge_e": 1.24, "atoms'_Hirshfeld_moments_muB": [0.0], "moment_of_the_cell_muB": 0.0, "work_function_eV": 4.56}}, "free_atom's_unpaired_electrons": {"r²SCAN+rVV10": 5.0, "RPBE": 5.0, "PBEsol": 5.0}, "bulk_metal_cohesive_energy_eV": {"r²SCAN+rVV10": 6.76, "RPBE": 6.39, "PBEsol": 7.7}, "clean_slab_in_r²SCAN+rVV10": {"work_function_eV": 5.13}, "notes_on_the_results": {"doubts": ["On the learned potentials, bonds of the slab parted under 100% of the clusters of four that were let down on it. Such structures are many, so a lower one may well have been missed, for the lone adatom too.", "The program questioned the state or energy of the free atom in PBEsol (fractionally_occupied_shell)."]}, "run_times": ["relaxations with a learned potential, and not DFT, 3 runs (73 to 74 atoms): 3 to 13 s each on one shared H100.", "search for a cluster's structures on the learned potential PET-MAD-S v1.6.0, 2 runs (73 to 74 atoms): 248 to 409 s each on 8 vCPUs (AMD EPYC).", "search for a cluster's structures on the learned potential PET-OMat-S v1.0.0, 2 runs (73 to 74 atoms): 190 to 372 s each on 8 vCPUs (AMD EPYC, Intel Xeon).", "r²SCAN+rVV10 points of a first look at a cluster, in the DFT code, 9 runs (73 to 74 atoms): 10 to 14 s each on one H100.", "r²SCAN+rVV10 points of a first look at a cluster (first steps chosen on PET-MAD-S v1.6.0, corrected to them), in the DFT code, 7 runs (73 to 74 atoms): 18 to 25 s each on one H100.", "r²SCAN+rVV10 points of a first look at a cluster (first steps chosen on PET-OMat-S v1.0.0, corrected to them), in the DFT code, 4 runs (73 to 74 atoms): 16 to 24 s each on one H100.", "r²SCAN+rVV10 points that relax a cluster (first steps chosen on PET-OMat-S v1.0.0, corrected to them), in the DFT code, 3 runs (73 to 74 atoms): 17 to 26 s each on one H100.", "r²SCAN+rVV10 points that relax a cluster, with the search for lower states (first steps chosen on PET-OMat-S v1.0.0, corrected to them), in the DFT code, 2 runs (73 to 74 atoms): 57 to 60 s each on one H100.", "search for a cluster's structures at the lone adatom's depth, on the learned potential PET-MAD-S v1.6.0 (74 atoms): 111 s on 16 vCPUs (AMD EPYC).", "search for a cluster's structures at the lone adatom's depth, on the learned potential PET-OMat-S v1.0.0 (74 atoms): 60 s on 16 vCPUs (Intel Xeon).", "r²SCAN+rVV10 points that relax a cluster, with the search for lower states (first steps chosen on PET-MAD-S v1.6.0, corrected to them), in the DFT code (74 atoms): 52 s on one H100.", "RPBE points that relax a cluster, with the search for lower states (first steps chosen on PET-MAD-S v1.6.0, corrected to them), in the DFT code (74 atoms): 37 s on one H100.", "PBEsol points that relax a cluster, with the search for lower states (first steps chosen on PET-MAD-S v1.6.0, corrected to them), in the DFT code (74 atoms): 42 s on one H100.", "r²SCAN+rVV10 single points of a cluster lifted off its slab, with the search for lower states, in the DFT code (2 atoms): 20 s on one H100.", "r²SCAN+rVV10 relaxation of a clean slab (72 atoms): 1,632 s on 16 vCPUs (Intel Xeon).", "test of whether clusters break a slab's bonds, on the learned potential PET-MAD-S v1.6.0 (76 atoms): 182 s on 4 vCPUs (AMD EPYC).", "test of whether clusters break a slab's bonds, on the learned potential PET-OMat-S v1.0.0 (76 atoms): 211 s on 4 vCPUs (AMD EPYC).", "drawing of a cluster's random starts, 5 runs (73 to 75 atoms): 2 to 4 s each on 4 vCPUs (AMD EPYC, Intel Xeon).", "RPBE relaxation of a clean slab, 2 runs (72 atoms): 111 to 597 s each on 16 vCPUs (Intel Xeon).", "RPBE points that relax a cluster, with the search for lower states (first steps chosen on PET-OMat-S v1.0.0, corrected to them), in the DFT code (73 atoms): 34 s on one H100.", "PBEsol relaxation of a clean slab, 2 runs (72 atoms): 80 to 734 s each on 16 vCPUs (AMD EPYC, Intel Xeon).", "PBEsol points that relax a cluster, with the search for lower states (first steps chosen on PET-OMat-S v1.0.0, corrected to them), in the DFT code (73 atoms): 32 s on one H100.", "r²SCAN+rVV10 points that relax a cluster, with the search for lower states, in the DFT code (73 atoms): 40 s on one H100.", "RPBE points that relax a cluster, with the search for lower states, in the DFT code (73 atoms): 33 s on one H100.", "PBEsol points that relax a cluster, with the search for lower states, in the DFT code (73 atoms): 37 s on one H100.", "r²SCAN+rVV10 single point of a clean slab, with the search for lower states, in the DFT code (72 atoms): 975 s on 16 vCPUs (AMD EPYC).", "r²SCAN+rVV10 states of a free atom in the DFT code (1 atoms): 95 s on 8 vCPUs (AMD EPYC).", "r²SCAN+rVV10 relaxation of a bulk metal in the DFT code (1 atoms): 14 s on 8 vCPUs (AMD EPYC).", "RPBE single point of a clean slab, with the search for lower states, in the DFT code (72 atoms): 310 s on 16 vCPUs (AMD EPYC).", "RPBE states of a free atom in the DFT code (1 atoms): 28 s on 8 vCPUs (AMD EPYC).", "RPBE relaxation of a bulk metal in the DFT code (1 atoms): 11 s on 8 vCPUs (AMD EPYC).", "PBEsol single point of a clean slab, with the search for lower states, in the DFT code (72 atoms): 642 s on 16 vCPUs (AMD EPYC).", "PBEsol states of a free atom in the DFT code (1 atoms): 17 s on 8 vCPUs (AMD EPYC).", "PBEsol relaxation of a bulk metal in the DFT code (1 atoms): 14 s on 8 vCPUs (AMD EPYC)."]}